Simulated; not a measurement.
{"title": "The binding of Ti–C pairs in CuAl₂", "host": {"structure": "the θ phase", "space_group": "I4/mcm (140)", "sites_in_the_supercell": 96, "its_shortest_side_Å": 12.0}, "method": "Plane-wave PAW DFT in VASP 6.6.1, at 0 K and with no zero-point energy, in one periodic supercell of the ideal crystal. The learned potential PET-MAD proposed starts, and r²SCAN relaxed them. PBEsol and RPBE are single points on those structures, scaled to each one's own volume, and might themselves prefer others. All three share r²SCAN's corrections for a denser k-mesh and for elastic images. Relaxations were at a fixed lattice, at 420 eV on a 2×2×2 shifted mesh. The pairs' began shaken, and any symmetry that they nearly ended with was then made exact. The guests' values are from final single points at 500 eV, on a 4×4×4 shifted mesh, with Gaussian smearing of 0.2 eV extrapolated to none. The denser mesh is 6×6×6 shifted, with r²SCAN's density held, so VASP warns of its stress and forces, which aren't used. The ratios of the host's axes are r²SCAN's in our DFT code, another code. The potential relaxed 36 placings of the pair, and r²SCAN 5 of those: the nearest few, and the potential's lowest. So a lower form, or a bound one further apart, can have been missed. Sites are compared without the correction for images, in the limit where the host is rich in Al, and another composition can favour another site. Alone, Ti was first relaxed without spin, and then given a starting moment in the final point. No lone moment over 0.15 μB lasted, and the pairs ran without spin. A run with spin began with a few cycles of PBEsol+U, which aren't meant to converge, so that its moments started full. No value has a U.", "definitions": "A binding energy is the total energy of the two lone guests' cells, less that of the pair's cell and the perfect one, so it's positive where they attract. It's corrected for each cell's elastic energy with its periodic images, by point dipoles in an anisotropic continuum, from r²SCAN's stresses and stiffness in all three methods. Each guest is on the site that r²SCAN found lowest for it alone, of those listed as tried, and may shift in a pair. Only the lowest place of each sort is given, and another, such as a second kind of void, can lie within 0.03 eV. The host lacks only the atoms that the guests replace. No further vacancy, antisite or third guest takes part, and nothing precipitates, though any of those may lie far lower. Spins are collinear, with no spin–orbit coupling. A relaxation volume is that by which the free crystal would swell, and a moment is that in the atom's own sphere. A guest's neighbours are the host's atoms up to 0.35 Å beyond its nearest. A lone guest's offset of under 0.1 Å from its site may only be left from a shaken start.", "lab_check": "Pairs in compounds haven't been checked against measurements.", "known_errors": "The cell's size is probably the largest error. Going from 108 to 256 atoms moved r²SCAN's binding energy of the closest pair by 0.004 eV (2%) for Al–Al in Cu and 0.005 (10%) for Cu–Cu in Al, but by 0.08 (48%) for Ti–O in Al, whose greatest fell by 0.06 (60%). So one of under about 0.1 eV may be the cell's, even where the methods agree. Relaxing at the coarser settings can leave 0.02 eV, which is 20% of a weak binding of 0.1 eV. In five cases, denser meshes moved r²SCAN's by up to 0.024 eV (at most 14% of a case's largest), and the other two methods', with the shared correction, by up to 0.04 (at most 42%). In two, a higher cutoff with harder datasets moved them by up to 0.008 eV (5%). Those tests moved a lone guest's relaxation volume by up to 1.3 Å³ (20%). A harder search with the same potential, from another seed, found no lower pair in 6 of 6 cases. All these tests were in Al or Cu, but for one of the self-consistent mesh in Mo. Halving the smearing moves a binding energy by 0.005 eV on average (5% of a weak one), and by up to 0.025. No second code has repeated these values.", "host's_volume_per_atom_Å³": {"r²SCAN": 14.35, "PBEsol": 14.46, "RPBE": 15.27}, "lone_guests_in_r²SCAN": {"Ti": {"site": "in place of Al", "other_sites_tried_eV_above_it": {"in place of Cu": 1.25}, "neighbours_Å": "4 Cu at 2.67, 1 Al at 2.69, 2 Al at 2.90, 4 Al at 2.97", "off_its_site_Å": 0.18, "Bader_charge": 1.12, "moment_μB": 0.14, "relaxation_volume_Å³": 0.8, "principal_elastic_dipoles_eV": [-2.2, 1.4, 2.4]}, "C": {"site": "between the sites", "other_sites_tried_eV_above_it": {"off-centre in a vacancy of Al": 1.33, "off-centre in a vacancy of Cu": 1.42}, "neighbours_Å": "4 Al at 1.96", "Bader_charge": -2.62, "relaxation_volume_Å³": 7.5, "principal_elastic_dipoles_eV": [4.5, 4.5, 7.0]}}, "pairs": [{"distance_Å": 1.94, "binding_energy_eV": {"r²SCAN": 0.046, "PBEsol": 0.131, "RPBE": 0.128}, "of_which_the_corrections_eV": {"for_images": 0.005, "to_the_densest_mesh": 0.093}, "r²SCAN": {"shared_neighbours": 1, "change_in_relaxation_volume_Å³": 1.4, "host's_largest_move_Å": 0.23, "Ti": {"neighbours_Å": "2 Cu at 2.61, 2 Cu at 2.68, 1 Al at 2.84, 2 Al at 2.91", "off_its_site_Å": 0.06, "Bader_charge": 1.39}, "C": {"neighbours_Å": "2 Al at 1.95, 1 Al at 1.96", "Bader_charge": -2.41}}}, {"distance_Å": 2.01, "binding_energy_eV": {"r²SCAN": 0.126, "PBEsol": 0.258, "RPBE": 0.115}, "of_which_the_corrections_eV": {"for_images": 0.019, "to_the_densest_mesh": 0.049}, "r²SCAN": {"shared_neighbours": 2, "change_in_relaxation_volume_Å³": -1.7, "host's_largest_move_Å": 0.48, "Ti": {"neighbours_Å": "1 Al at 2.73, 2 Cu at 2.77, 2 Cu at 2.78, 2 Al at 2.90, 2 Al at 2.91, 2 Al at 3.01, 1 Al at 3.04", "off_its_site_Å": 0.44, "Bader_charge": 1.22}, "C": {"neighbours_Å": "1 Al at 1.97, 1 Al at 2.12, 2 Cu at 2.22", "Bader_charge": -2.33}}}, {"distance_Å": 2.07, "binding_energy_eV": {"r²SCAN": 0.104, "PBEsol": 0.157, "RPBE": 0.099}, "of_which_the_corrections_eV": {"for_images": -0.001, "to_the_densest_mesh": 0.076}, "r²SCAN": {"shared_neighbours": 3, "change_in_relaxation_volume_Å³": -0.7, "host's_largest_move_Å": 0.5, "Ti": {"neighbours_Å": "2 Cu at 2.69, 2 Cu at 2.74, 1 Al at 2.74, 1 Al at 2.96, 4 Al at 2.98, 1 Al at 3.03", "off_its_site_Å": 0.39, "Bader_charge": 1.36}, "C": {"neighbours_Å": "1 Al at 1.95, 2 Al at 2.02, 1 Al at 2.22", "Bader_charge": -2.65}}}, {"distance_Å": 4.03, "binding_energy_eV": {"r²SCAN": -0.281, "PBEsol": -0.231, "RPBE": -0.222}, "of_which_the_corrections_eV": {"for_images": 0.011, "to_the_densest_mesh": 0.057}, "r²SCAN": {"shared_neighbours": 0, "change_in_relaxation_volume_Å³": 0.6, "host's_largest_move_Å": 0.2, "Ti": {"neighbours_Å": "2 Cu at 2.59, 2 Cu at 2.66, 1 Al at 2.73, 1 Al at 2.79, 2 Al at 2.92, 1 Al at 2.93", "off_its_site_Å": 0.15, "Bader_charge": 1.11}, "C": {"neighbours_Å": "1 Al at 1.94, 1 Al at 1.96, 2 Al at 1.97", "Bader_charge": -2.63}}}, {"distance_Å": 4.62, "binding_energy_eV": {"r²SCAN": 0.133, "PBEsol": 0.144, "RPBE": 0.133}, "of_which_the_corrections_eV": {"for_images": 0.003, "to_the_densest_mesh": 0.053}, "r²SCAN": {"shared_neighbours": 1, "change_in_relaxation_volume_Å³": 0.1, "host's_largest_move_Å": 0.23, "Ti": {"neighbours_Å": "2 Cu at 2.66, 2 Cu at 2.68, 1 Al at 2.68, 1 Al at 2.72, 1 Al at 2.86, 2 Al at 2.97, 2 Al at 2.99", "off_its_site_Å": 0.13, "Bader_charge": 1.11}, "C": {"neighbours_Å": "1 Al at 1.94, 2 Al at 1.96, 1 Al at 1.98", "Bader_charge": -2.62}}}], "greatest_binding_energy_of_these_eV": {"r²SCAN": 0.133, "PBEsol": 0.258, "RPBE": 0.133}, "the_methods'_agreement": {"r²SCAN's_lowest_form_within_0.15_Å_of_the_closest": "attracts in r²SCAN, PBEsol and RPBE", "each_method's_lowest_form": "attracts in r²SCAN, PBEsol and RPBE", "methods_that_prefer_another_form_than_r²SCAN's_by_over_0.02_eV": ["PBEsol"]}, "pairing_constant": {"about": "The number of pairs over the product of the lone guests' numbers, all three counted per host atom, in a dilute solution at equilibrium. It's summed over the listed forms that bind, each by its number of orientations, and has no vibrational or magnetic entropy, so it's good only to an order of magnitude at best. It's less sure where a lone guest rattles on its site, as F does in Cu, whose 24 orientations could as well count as one. The guests may not move fast enough to reach it.", "log10_at_100_°C": {"r²SCAN": 2.9, "PBEsol": 4.3, "RPBE": 3.0}, "log10_at_400_°C": {"r²SCAN": 2.2, "PBEsol": 2.9, "RPBE": 2.3}}, "atoms_near_r²SCAN's_lowest_pair_Å": "Ti 0.00 0.00 0.00; C 2.05 2.05 3.60; Al 1.04 1.04 2.28; Al 3.19 1.11 4.89; Al 1.11 3.19 4.89; Al 3.15 3.15 2.38; Cu -0.91 2.18 -1.21; Cu 2.18 -0.91 -1.21; Cu -0.90 2.21 1.22; Cu 2.21 -0.90 1.22; Al -1.90 -1.90 0.00; Al 1.15 1.15 -2.36; Cu 2.16 -0.90 3.62; Cu -0.90 2.16 3.62; Al 0.11 -1.78 -2.37; Al -1.78 0.11 -2.37; Al -1.79 0.12 2.39; Al 0.12 -1.79 2.39; Al 0.05 0.05 4.88; Al -2.89 1.18 0.00; Al 1.18 -2.89 0.00; Cu 5.18 2.15 3.61; Cu 2.15 5.18 3.61; Al 3.04 1.13 -0.03; Al 1.13 3.04 -0.03; Al 4.27 0.01 2.37; Al 0.01 4.27 2.37; Al 4.26 4.26 4.85", "doubts": ["Some of these results are doubtful; see the notes after them."], "notes_on_the_results": {"doubts": ["r²SCAN's binding energy is still +0.13 eV in the farthest form, so further shells, and the guests' periodic images, may matter too.", "At 1.94 and 2.07 Å, the correction to the densest mesh is over half the size of r²SCAN's binding energy, and a denser one could change it again. The methods share that correction, so their agreement doesn't test it."]}, "run_times": ["a reference's energy against its size, by r²SCAN in VASP, 3 runs (4 to 6 atoms): 88 to 1,612 s each on 32 vCPUs (AMD EPYC).", "a reference's energy against its size, by PBEsol in VASP (6 atoms): 805 s on 32 vCPUs (AMD EPYC).", "a reference's energy against its size, by RPBE in VASP (6 atoms): 822 s on 32 vCPUs (AMD EPYC).", "a relaxation by r²SCAN at the quick settings, in VASP, 19 runs (96 to 97 atoms): 474 to 9,982 s each on 32 vCPUs (AMD EPYC, Intel Xeon).", "the strained host, for its stiffness, by r²SCAN in VASP, 6 runs (6 atoms): 891 to 1,284 s each on 32 vCPUs (AMD EPYC).", "tests of the perfect cell for a distortion and a moment, by r²SCAN in VASP (96 atoms): 3,405 s on 32 vCPUs (Intel Xeon).", "a single point by r²SCAN at the final settings, and on a denser mesh with its density held, in VASP, 11 runs (96 to 97 atoms): 1,790 to 17,360 s each on 32 vCPUs (AMD EPYC, Intel Xeon).", "a search with the learned potential PET-MAD, 9 runs: 29 to 217 s each on 8 vCPUs (AMD EPYC, Intel Xeon).", "a single point by PBEsol at the final settings, in VASP, 8 runs (96 to 97 atoms): 470 to 3,941 s each on 32 vCPUs (AMD EPYC, Intel Xeon).", "a single point by RPBE at the final settings, in VASP, 8 runs (96 to 97 atoms): 765 to 4,062 s each on 32 vCPUs (AMD EPYC, Intel Xeon)."]}